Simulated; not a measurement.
{"material": "amorphous Ge₂₇Se₄₄.₅Te₂₈.₅", "family": "chalcogenide glasses", "design": {"Ge": 27, "As": 0, "Sb": 0, "Si": 0, "Ga": 0, "chalcogens": {"Se": 61, "Te": 39}}, "nominal_atomic_percent": {"Ge": 27, "Se": 44.53, "Te": 28.47}, "method": "One small cell of this glass, which a learned potential quenched from the melt. r²SCAN-D3 in the DFT code relaxed the atoms without spin, in a cell whose volume the potential had set, and HSE06 was run on the result. A gap lies between a cell's highest filled and lowest empty levels at Γ. The gap without tail states leaves about four orbitals per hundred atoms out of each band. The formation energy is from the elements' crystals, with no correction. The quench is many orders of magnitude faster than any real melt's, and the glass has no hydrogen or pores, so a deposited film may be denser or lighter. This composition may crystallise or unmix when it is really melted. In tests r²SCAN-D3 lowered the potential's resting cells by 20 to 75 meV/atom, so the potential's structures are approximate.", "check_against_measurements": "None of these values has been checked against measurements.", "atoms_in_the_cell": {"Ge": 22, "Se": 36, "Te": 23}, "shows_crystalline_order": false, "formation_energy_ev_per_atom": -0.079, "r2scan_gap_ev": 0.546, "r2scan_gap_without_tail_states_ev": 1.234, "hse06_gap_ev": 0.929, "hse06_gap_without_tail_states_ev": 1.695, "relaxation": {"converged": true, "steps": 26, "energy_change_ev": -1.858, "largest_force_left_ev_per_angstrom": 0.049}, "structure_from_the_learned_potential": {"cubic_cell_side_angstrom": 13.971, "positions_angstrom": {"Ge": [[3.319, 3.33, 6.516], [13.492, 10.229, 1.302], [13.109, 2.93, 12.234], [11.322, 8.668, 13.218], [2.26, 9.514, 9.121], [7.479, 13.673, 1.906], [4.995, 1.967, 12.529], [0.523, 12.182, 7.384], [9.563, 7.613, 6.12], [7.984, 1.813, 10.079], [7.95, 10.301, 7.226], [5.086, 3.696, 9.673], [5.051, 5.392, 13.26], [10.128, 7.77, 9.159], [5.57, 8.831, 0.814], [10.403, 12.323, 0.312], [10.667, 4.145, 10.233], [13.225, 6.185, 0.175], [12.73, 10.237, 8.87], [9.008, 0.271, 5.139], [4.19, 8.523, 11.592], [13.081, 13.725, 0.085]], "Se": [[4.207, 8.143, 9.24], [8.093, 12.487, 13.892], [6.923, 9.939, 2.413], [13.69, 1.818, 10.209], [2.587, 10.982, 7.244], [10.556, 10.018, 9.823], [5.113, 13.448, 2.178], [10.944, 6.587, 0.505], [8.005, 7.504, 7.996], [11.398, 13.947, 1.731], [13.971, 8.507, 13.583], [7.451, 2.124, 12.394], [10.732, 2.917, 12.29], [0.022, 5.153, 12.154], [13.723, 12.268, 9.642], [4.704, 4.885, 7.673], [8.854, 3.645, 8.809], [11.569, 7.172, 7.366], [4.405, 3.352, 0.39], [5.78, 10.241, 6.029], [10.349, 6.388, 11.033], [11.712, 12.791, 12.336], [6.208, 9.328, 12.543], [5.91, 1.563, 8.964], [12.717, 10.836, 6.565], [3.12, 6.708, 12.735], [8.025, 2.338, 4.523], [3.33, 9.688, 1.036], [0.317, 1.78, 13.931], [11.321, 0.544, 5.617], [11.017, 10.204, 1.408], [3.332, 2.878, 10.992], [0.784, 12.177, 0.731], [9.558, 9.843, 5.392], [0.18, 8.33, 9.184], [8.622, 12.482, 3.621]], "Te": [[4.153, 2.715, 4.123], [11.447, 4.569, 5.466], [0.348, 9.44, 3.616], [2.834, 6.644, 5.023], [6.221, 8.396, 4.357], [4.02, 12.609, 10.486], [0.074, 5.058, 2.355], [2.661, 5.989, 2.35], [2.952, 10.299, 3.475], [12.779, 3.666, 8.717], [4.87, 0.112, 4.663], [9.457, 13.714, 9.56], [6.515, 5.361, 11.099], [6.279, 6.374, 1.339], [8.054, 2.232, 1.966], [2.406, 10.565, 11.583], [2.894, 1.084, 7.776], [1.16, 4.741, 6.136], [9.308, 5.87, 4.25], [4.499, 13.443, 13.067], [0.651, 0.552, 6.297], [11.92, 2.357, 3.89], [7.844, 13.254, 7.334]]}}, "structure_relaxed_by_dft": {"cubic_cell_side_angstrom": 13.971, "positions_angstrom": {"Ge": [[3.21, 3.161, 6.209], [0.032, 10.801, 1.419], [13.289, 3.006, 11.869], [11.419, 8.865, 13.692], [2.096, 9.532, 9.175], [7.606, 13.714, 1.957], [4.927, 1.889, 12.351], [0.375, 12.129, 7.343], [9.399, 7.61, 6.164], [7.986, 1.695, 9.91], [7.504, 10.033, 7.584], [5.107, 3.656, 9.409], [5.092, 5.394, 13.075], [10.084, 7.705, 9.227], [5.666, 8.732, 0.805], [10.674, 12.442, 0.57], [10.704, 4.281, 10.166], [13.187, 6.184, 0.146], [12.58, 10.27, 8.917], [8.989, 0.337, 5.281], [4.026, 8.592, 11.705], [13.288, 0.011, 0.235]], "Se": [[3.982, 8.107, 9.357], [8.351, 12.518, 13.969], [7.086, 9.751, 2.413], [13.814, 2.265, 9.649], [2.488, 10.957, 7.344], [10.461, 9.966, 9.948], [5.268, 13.305, 2.206], [10.93, 6.562, 0.662], [7.958, 7.331, 8.125], [11.292, 0.603, 1.39], [13.915, 8.401, 13.72], [7.339, 2.065, 12.168], [10.906, 2.843, 12.05], [13.94, 5.265, 12.041], [13.614, 12.305, 9.633], [4.524, 4.789, 7.434], [8.957, 3.543, 8.757], [11.485, 7.209, 7.374], [4.595, 3.334, 0.22], [5.504, 9.661, 6.113], [10.315, 6.437, 11.166], [12.155, 12.493, 12.652], [6.113, 9.39, 12.479], [6.104, 1.665, 8.49], [12.558, 10.771, 6.593], [3.109, 6.744, 12.899], [7.786, 2.294, 4.629], [3.342, 9.05, 1.239], [0.597, 1.815, 13.415], [11.245, 0.641, 5.937], [11.365, 10.55, 1.88], [3.374, 2.706, 10.734], [0.887, 13.166, 1.696], [9.249, 9.899, 5.82], [0.042, 8.379, 9.346], [8.814, 12.606, 3.652]], "Te": [[3.801, 2.316, 3.808], [11.277, 4.581, 5.622], [0.771, 9.973, 3.879], [2.714, 6.5, 4.877], [6.21, 8.15, 4.243], [4.095, 12.44, 10.551], [13.896, 5.061, 2.381], [2.685, 5.195, 2.441], [3.262, 10.831, 3.158], [12.912, 4.448, 8.711], [4.686, 13.763, 4.784], [9.232, 13.435, 9.455], [6.388, 5.457, 10.811], [6.599, 6.31, 0.98], [8.179, 2.297, 2.121], [2.265, 10.678, 11.603], [3.015, 0.828, 7.451], [1.052, 4.59, 5.986], [9.165, 5.962, 4.256], [4.457, 13.427, 13.146], [0.714, 0.301, 5.968], [11.923, 2.383, 4.184], [7.68, 13.057, 7.22]]}}, "run_times": ["a learned potential's quench at 0.5 K/ps in LAMMPS, 4 melts to a run, 4 runs (400 atoms): 4,336 to 6,360 s each on 4 vCPUs (AMD EPYC).", "a learned potential's quench of 6 small cells in LAMMPS (81 atoms): 236 s on 4 vCPUs (AMD EPYC).", "r²SCAN-D3 relaxation, 6 runs (80 to 81 atoms): 302 to 842 s each on 16 vCPUs (AMD EPYC, Intel Xeon).", "r²SCAN-D3 single point, 6 runs (80 to 81 atoms): 10 to 39 s each on 16 vCPUs (AMD EPYC, Intel Xeon).", "HSE06 single point, 6 runs (80 to 81 atoms): 30 to 86 s each on 16 vCPUs (AMD EPYC, Intel Xeon)."]}